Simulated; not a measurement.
{"material": "P-3m1 TiTe₂(0001) on F-43m ScPtSb(110)", "family": "metals on semiconductors and insulators", "design": {"substrate": "ScPtSb", "film": "TiTe2", "fit": 1}, "method": "One abrupt interface between two stoichiometric slabs in vacuum, at 0 K, with the film strained to the substrate. Indices are on the axes of each space group's standard setting. Each crystal was relaxed beforehand in r²SCAN+rVV10 in VASP. The learned potential PET-MAD ranked its faces and endings, and with D3 chose the arrangement, and but for magnetic metals and some other magnets set the film's thinning and inner displacements and each slab's far face, which DFT holds as they are. r²SCAN+rVV10 in our DFT code (PAW, 480 eV, dipole correction) relaxed up to 6 Å on each side of the interface, and the same atoms of each slab alone, for up to three pairs of endings. The values are those of the pair with the highest work of separation less the cost of its two cuts, which is the potential's less what the bare slabs gain in DFT. Band edges are those of the unstrained bulk crystals in HSE06, plus any spin–orbit shift from r²SCAN in VASP, lined up by the atoms' potentials in each slab's middle, and followed to the interface along any field there.", "check_against_measurements": {"summary": "The barriers were compared with published measurements on 249 pairs, whatever face was measured and with a pair's two barriers related by its measured gap, and were 0.45 eV off for electrons and 0.53 for holes (root mean square), with the largest misses on wide gaps. Their differences between two substrates under one metal beat predicting none, though for electrons only narrowly without the gaps of over 5 eV, but those between two metals on one substrate didn't: they were 0.44 eV off against 0.38, though 70% of those measured at 0.2 eV or more had the right sign. The works were compared with those of 62 pairs, mostly from liquid drops on ceramics or glass and then raised by 28% (the median by which the solid metals' calculated surface energies exceed their liquids' measured surface tensions), and were 0.76 J/m² too high on average, most of all on nitrides, SiC and diamond, and their differences were worse than predicting none (1.04 against 0.54 J/m²). The dipole is unchecked. Where two metals' barriers were calculated to differ by 0.65 eV or more, the measured difference was typically a third of that, so a ranking of metals is the calculation's, and may not hold in real contacts. The 25 electron barriers that were calculated at 0.6 eV or less, with 1.5 eV or more for holes, were 0.5 eV too low on average. About a fifth of the library was added after this comparison: most of its magnets, ordered alloys and semimetals, every crystal of over 24 atoms, and those with Pr, Nd or a noble gas. Eleven electron barriers with those metals, seven of them Cr's, were then 0.77 eV off, or 0.43 without Cr on BN, which was 2.2 eV too low. Three more were stopped unfinished.", "properties": {"electron barrier": {"bar": "missed, with an error in a change of substrate of 0.63 eV, against a bar of 0.40 and 1.31 for predicting no change", "least_change_taken_as_resolved": "0.65 eV"}, "hole barrier": {"bar": "missed, with an error in a change of substrate of 0.80 eV, against a bar of 0.40 and 1.71 for predicting no change", "least_change_taken_as_resolved": "0.8 eV"}}, "failed": {"a barrier's change between two metals on one substrate": "an error of 0.44 eV, against a bar of 0.40 and 0.38 for predicting no change", "work of separation": "an error in a change of 1.04 J/m², against a bar of 0.45 and 0.54 for predicting no change"}}, "known_limit": "Against measurements of liquid metals on crystals with a gap, this method's works of separation did worse than predicting no change. They are those of ideal, clean faces, and can be many times the measured ones, above all on diamond, SiC and nitrides. Our DFT code often warns that a k-mesh, which is shifted off Γ, lacks the crystal's symmetry. For 107 bulk crystals with that warning, the HSE06 gaps were within 0.1 eV of VASP's. Its effect on the slabs is untested.", "warnings": ["Nothing tests how far the two crystals would react in time, or whether this interface could be grown. Other faces, endings or oxygen contents can give very different values."], "caution": "Some of these results are doubtful; see the notes after them.", "substrate": {"formula": "ScPtSb", "space_group": "F-43m", "lattice_lengths_A": [6.338, 6.338, 6.338], "face": "(110)", "cells_in_the_ending": 1, "outer_planes_before_relaxing": "ScPtSb, ScPtSb at 2.2 Å", "on_the_relaxed_bare_face": "each element's outermost atom lies at a depth of 0.0 Å for Sb, 0.3 Å for Sc and 0.4 Å for Pt", "hse06_gap_eV": 0.78, "r2scan_rvv10_gap_without_spin_orbit_coupling_eV": 0.75, "spin_orbit_coupling_included": true, "bare_ionisation_energy_eV": 4.01, "bare_electron_affinity_eV": 3.23}, "film": {"formula": "TiTe2", "space_group": "P-3m1", "lattice_lengths_A": [3.782, 3.782, 6.66], "face": "(0001)", "cells_in_the_ending": 1, "outer_planes_before_relaxing": "Te, Ti at 1.7 Å", "on_the_relaxed_bare_face": "each element's outermost atom lies at a depth of 0.0 Å for Te and 1.7 Å for Ti", "note": "The lattice lengths are the unstrained crystal's, and the bare levels the strained film's.", "bare_work_function_eV": 4.93}, "fit": "12 cells of TiTe₂(0001) on 5 of ScPtSb(110), with [1-210] along [1-11], in 142.0 Å² and 222 atoms; the film is strained by −1.2% and −3.2% in the plane and +2.7% along its normal", "values": {"electron_barrier_eV": 0.94, "hole_barrier_eV": -0.17, "work_of_separation_J_per_m2": 0.72, "shortest_distance_across_A": 2.83, "interface_dipole_eV": 0.75}, "standard_errors": {"electron_barrier_eV": 0.2, "hole_barrier_eV": 0.2, "interface_dipole_eV": 0.2}, "definitions": {"electron_barrier_eV": "The substrate's conduction edge less the Fermi level.", "hole_barrier_eV": "The Fermi level less the substrate's valence edge.", "work_of_separation_J_per_m2": "The energy to part the interface into two relaxed slabs, with the film still strained.", "shortest_distance_across_A": "The shortest distance between an atom of the substrate and one of the film.", "interface_dipole_eV": "How far joining raises the film's levels against the substrate's, from where a common vacuum level puts them.", "standard_errors": "Rough allowances for tied endings, a field in a slab, charge in r²SCAN's bands or a semimetal's gap on the k-mesh. They aren't statistical, and leave out the method's own error."}, "search": ["the learned potential PET-MAD, with D3's dispersion, relaxed 32 placings, and has a work of separation of 0.92 J/m² for this one", "ScPtSb ends, before relaxing and in one cell of its face, in ScPtSb, ScPtSb at 2.2 Å", "TiTe₂ ends, before relaxing and in one cell of its face, in Te, Ti at 1.7 Å"], "other_endings": [], "bonding": "shortest distance across 2.83 Å (Te–Pt, the film's atom first); contacts within 1.17 times their covalent radii and 0.7 Å of both atoms' shortest: Te–Pt 3.5 per nm² at 2.83–3.20 Å, Te–Sc 7.0 per nm² at 2.92–3.48 Å, Te–Sb 1.4 per nm² at 3.06–3.12 Å", "structure": {"cell_A": [[-8.964, 6.338, 0.0], [-4.482, -12.677, 0.0], [0.0, 0.0, 48.0]], "symbols": "Sc Pt Sb Sc Pt Sb Sc Pt Sb Sc Pt Sb Sc Pt Sb Sc Pt Sb Sc Pt Sb Sc Pt Sb Sc Pt Sb Sc Pt Sb Sc Pt Sb Sc Pt Sb Sc Pt Sb Sc Pt Sb Sc Pt Sb Sc Pt Sb Sc Pt Sb Sc Pt Sb Sc Pt Sb Sc Pt Sb Sc Pt Sb Sc Pt Sb Sc Pt Sb Sc Pt Sb Sc Pt Sb Sc Pt Sb Sc Pt Sb Sc Pt Sb Sc Pt Sb Sc Pt Sb Sc Pt Sb Sc Pt Sb Sc Pt Sb Sc Pt Sb Sc Pt Sb Sc Pt Sb Sc Pt Sb Sc Pt Sb Sc Pt Sb Sc Pt Sb Sc Pt Sb Sc Pt Sb Sc Pt Sb Sc Pt Sb Sc Pt Sb Sc Pt Sb Sc Pt Sb Sc Pt Sb Sc Pt Sb Sc Pt Sb Te Ti Te Te Ti Te Te Ti Te Te Ti Te Te Ti Te Te Ti Te Te Ti Te Te Ti Te Te Ti Te Te Ti Te Te Ti Te Te Ti Te Te Ti Te Te Ti Te Te Ti Te Te Ti Te Te Ti Te Te Ti Te Te Ti Te Te Ti Te Te Ti Te Te Ti Te Te Ti Te Te Ti Te", "substrate_atoms": 150, "positions_from_the_learned_potential_A": [[-6.72, -3.25, 7.66], [-8.96, -4.84, 7.74], [-6.72, -6.44, 7.38], [-8.96, -6.36, 9.79], [-6.73, -1.6, 9.8], [-8.96, -3.16, 9.81], [-6.72, -3.17, 12.04], [-8.96, -4.75, 12.04], [-6.72, -6.34, 12.04], [-8.96, -6.34, 14.28], [-6.72, -1.58, 14.28], [-8.96, -3.17, 14.28], [-6.72, -3.17, 16.52], [-8.96, -4.75, 16.52], [-6.72, -6.34, 16.52], [-8.96, -6.34, 18.76], [-6.72, -1.58, 18.76], [-8.96, -3.17, 18.76], [-6.72, -3.17, 21.0], [-8.96, -4.75, 21.0], [-6.72, -6.34, 21.0], [-8.96, -6.34, 23.24], [-6.72, -1.58, 23.25], [-8.96, -3.17, 23.25], [-6.7, -3.16, 25.5], [-8.96, -4.76, 25.48], [-6.72, -6.35, 25.53], [-9.0, -6.36, 27.71], [-6.62, -1.56, 27.66], [-8.94, -3.12, 27.74], [-6.72, 3.08, 7.66], [-8.96, 1.5, 7.74], [-6.72, -0.1, 7.38], [-8.96, -0.02, 9.79], [-6.73, 4.74, 9.8], [-8.96, 3.18, 9.81], [-6.72, 3.17, 12.04], [-8.96, 1.58, 12.04], [-6.72, 0.0, 12.04], [-8.96, -0.0, 14.28], [-6.72, 4.75, 14.28], [-8.96, 3.17, 14.28], [-6.72, 3.17, 16.52], [-8.96, 1.58, 16.52], [-6.72, -0.0, 16.52], [-8.96, -0.0, 18.76], [-6.72, 4.75, 18.76], [-8.96, 3.17, 18.76], [-6.72, 3.17, 21.0], [-8.96, 1.58, 21.0], [-6.72, 0.0, 21.0], [-8.96, -0.02, 23.21], [-11.21, -7.91, 23.25], [-8.97, 3.17, 23.22], [-6.77, 3.18, 25.48], [-8.97, 1.54, 25.41], [-6.71, 0.01, 25.5], [-8.93, 0.04, 27.71], [-6.84, 4.75, 27.62], [-9.07, 3.11, 27.65], [-2.24, -3.25, 7.66], [-4.48, -4.84, 7.74], [-11.2, -0.1, 7.38], [-4.48, -6.36, 9.79], [-2.24, -1.6, 9.8], [-4.48, -3.16, 9.81], [-2.24, -3.17, 12.04], [-4.48, -4.75, 12.04], [-2.24, -6.34, 12.04], [-4.48, -6.34, 14.28], [-2.24, -1.58, 14.28], [-4.48, -3.17, 14.28], [-2.24, -3.17, 16.52], [-4.48, -4.75, 16.52], [-2.24, -6.34, 16.52], [-4.48, -6.34, 18.76], [-2.24, -1.58, 18.76], [-4.48, -3.17, 18.76], [-2.24, -3.17, 21.0], [-4.48, -4.75, 21.0], [-2.24, -6.34, 21.0], [-4.48, -6.36, 23.23], [-2.25, -1.57, 23.24], [-4.48, -3.18, 23.24], [-2.25, -3.15, 25.46], [-4.5, -4.81, 25.46], [-2.25, -6.32, 25.48], [-4.54, -6.28, 27.87], [-2.24, -1.47, 27.55], [-4.4, -3.19, 27.63], [-6.72, -9.59, 7.66], [-4.48, 1.5, 7.74], [-2.24, -0.1, 7.38], [-4.48, -0.02, 9.79], [-6.73, -7.94, 9.8], [-8.96, -9.49, 9.81], [-6.72, -9.51, 12.04], [-4.48, 1.58, 12.04], [-2.24, -0.0, 12.04], [-4.48, -0.0, 14.28], [-6.72, -7.92, 14.28], [-4.48, 3.17, 14.28], [-6.72, -9.51, 16.52], [-4.48, 1.58, 16.52], [-2.24, -0.0, 16.52], [-4.48, -0.0, 18.76], [-6.72, -7.92, 18.76], [-4.48, 3.17, 18.76], [-6.72, -9.51, 21.0], [-4.48, 1.58, 21.0], [-2.24, -0.0, 21.0], [-4.49, -0.0, 23.24], [-6.73, -7.91, 23.25], [-4.49, 3.17, 23.24], [-6.71, -9.5, 25.46], [-4.49, 1.58, 25.48], [-2.24, 0.07, 25.44], [-4.44, 0.1, 27.9], [-6.73, -7.96, 27.68], [-9.03, -9.43, 27.61], [-11.2, -3.25, 7.66], [-4.48, -11.18, 7.74], [-11.2, -6.44, 7.38], [-8.96, 6.32, 9.79], [-11.21, -1.6, 9.8], [-4.48, -9.49, 9.81], [-11.2, -3.17, 12.04], [-4.48, -11.09, 12.04], [-11.2, -6.34, 12.04], [0.0, 0.0, 14.28], [-11.2, -1.58, 14.28], [-4.48, -9.51, 14.28], [-11.2, -3.17, 16.52], [-4.48, -11.09, 16.52], [-11.2, -6.34, 16.52], [0.0, 0.0, 18.76], [-11.2, -1.58, 18.76], [-4.48, -9.51, 18.76], [-11.2, -3.17, 21.0], [-4.48, -11.09, 21.0], [-11.2, -6.34, 21.0], [-8.96, 6.33, 23.22], [-11.2, -1.59, 23.24], [-4.48, -9.5, 23.22], [-11.18, -3.13, 25.49], [-4.47, -11.11, 25.42], [-11.22, -6.31, 25.5], [-4.48, -12.54, 27.85], [-11.2, -1.48, 27.67], [-4.43, -9.49, 27.6], [-6.79, -3.29, 40.62], [-4.66, -3.47, 38.87], [-5.53, -1.52, 37.13], [-6.69, -3.24, 33.97], [-4.62, -3.43, 32.13], [-5.69, -1.5, 30.35], [-6.41, 0.4, 40.62], [-4.29, 0.23, 38.87], [-5.16, 2.18, 37.13], [-6.32, 0.48, 33.9], [-4.26, 0.22, 32.03], [-5.15, 2.22, 30.48], [-6.04, 4.1, 40.62], [-8.4, -8.75, 38.87], [-9.27, -6.8, 37.13], [-5.99, 4.13, 33.95], [-8.36, -8.73, 32.19], [-9.24, -6.7, 30.56], [-10.15, -4.88, 40.62], [-8.03, -5.05, 38.87], [-8.89, -3.1, 37.13], [-10.12, -4.82, 33.98], [-7.93, -5.02, 32.31], [-8.88, -3.08, 30.74], [-9.78, -1.18, 40.62], [-7.65, -1.36, 38.87], [-8.52, 0.6, 37.13], [-9.81, -1.14, 33.95], [-7.63, -1.28, 32.32], [-8.49, 0.65, 30.52], [-9.4, 2.52, 40.62], [-7.28, 2.34, 38.87], [-8.15, 4.29, 37.13], [-9.38, 2.58, 33.89], [-7.26, 2.43, 32.19], [-7.97, 4.41, 30.43], [-0.06, -0.12, 40.62], [-11.39, -6.64, 38.87], [-12.25, -4.69, 37.13], [-0.12, -0.06, 33.82], [-11.35, -6.57, 32.32], [-12.17, -4.7, 30.39], [-4.17, -9.1, 40.62], [-11.01, -2.94, 38.87], [-2.92, -7.33, 37.13], [-4.25, -9.1, 33.85], [-11.1, -2.93, 32.2], [-2.8, -7.32, 30.32], [-3.8, -5.41, 40.62], [-10.64, 0.76, 38.87], [-2.54, -3.63, 37.13], [-3.8, -5.37, 33.87], [-10.64, 0.8, 32.21], [-2.51, -3.65, 30.43], [-3.43, -1.71, 40.62], [-1.3, -1.89, 38.87], [-2.17, 0.07, 37.13], [-3.38, -1.66, 33.81], [-1.27, -1.87, 32.07], [-2.16, 0.02, 30.11], [-3.05, 1.99, 40.62], [-5.41, -10.86, 38.87], [-6.28, -8.91, 37.13], [-3.02, 1.96, 33.8], [-5.41, -10.8, 32.0], [-6.34, -8.76, 30.34], [-7.16, -6.99, 40.62], [-5.04, -7.17, 38.87], [-5.9, -5.21, 37.13], [-7.08, -7.0, 33.94], [-5.01, -7.11, 32.09], [-5.93, -5.15, 30.38]], "relaxed_positions_A": [[-6.72, -3.25, 7.66], [-8.96, -4.84, 7.74], [-6.72, -6.44, 7.38], [-8.96, -6.36, 9.79], [-6.73, -1.6, 9.8], [-8.96, -3.16, 9.81], [-6.72, -3.17, 12.04], [-8.96, -4.75, 12.04], [-6.72, -6.34, 12.04], [-8.96, -6.34, 14.28], [-6.72, -1.58, 14.28], [-8.96, -3.17, 14.28], [-6.72, -3.17, 16.52], [-8.96, -4.75, 16.52], [-6.72, -6.34, 16.52], [-8.96, -6.34, 18.76], [-6.72, -1.58, 18.76], [-8.96, -3.17, 18.76], [-6.72, -3.17, 21.0], [-8.96, -4.75, 21.0], [-6.72, -6.34, 21.0], [-8.96, -6.36, 23.25], [-6.71, -1.58, 23.25], [-8.95, -3.17, 23.24], [-6.7, -3.16, 25.51], [-8.95, -4.79, 25.45], [-6.71, -6.34, 25.51], [-8.97, -6.33, 27.7], [-6.64, -1.56, 27.64], [-8.96, -3.14, 27.7], [-6.72, 3.08, 7.66], [-8.96, 1.5, 7.74], [-6.72, -0.1, 7.38], [-8.96, -0.02, 9.79], [-6.73, 4.74, 9.8], [-8.96, 3.18, 9.81], [-6.72, 3.17, 12.04], [-8.96, 1.58, 12.04], [-6.72, 0.0, 12.04], [-8.96, 0.0, 14.28], [-6.72, 4.75, 14.28], [-8.96, 3.17, 14.28], [-6.72, 3.17, 16.52], [-8.96, 1.58, 16.52], [-6.72, 0.0, 16.52], [-8.96, 0.0, 18.76], [-6.72, 4.75, 18.76], [-8.96, 3.17, 18.76], [-6.72, 3.17, 21.0], [-8.96, 1.58, 21.0], [-6.72, 0.0, 21.0], [-8.96, -0.03, 23.23], [-11.2, -7.92, 23.24], [-8.97, 3.16, 23.22], [-6.77, 3.16, 25.48], [-8.97, 1.53, 25.4], [-6.7, 0.01, 25.51], [-8.94, 0.05, 27.73], [-6.79, 4.76, 27.56], [-9.04, 3.12, 27.65], [-2.24, -3.25, 7.66], [-4.48, -4.84, 7.74], [-11.2, -0.1, 7.38], [-4.48, -6.36, 9.79], [-2.24, -1.6, 9.8], [-4.48, -3.16, 9.81], [-2.24, -3.17, 12.04], [-4.48, -4.75, 12.04], [-2.24, -6.34, 12.04], [-4.48, -6.34, 14.28], [-2.24, -1.58, 14.28], [-4.48, -3.17, 14.28], [-2.24, -3.17, 16.52], [-4.48, -4.75, 16.52], [-2.24, -6.34, 16.52], [-4.48, -6.34, 18.76], [-2.24, -1.58, 18.76], [-4.48, -3.17, 18.76], [-2.24, -3.17, 21.0], [-4.48, -4.75, 21.0], [-2.24, -6.34, 21.0], [-4.48, -6.36, 23.24], [-2.25, -1.58, 23.23], [-4.48, -3.18, 23.24], [-2.23, -3.16, 25.47], [-4.49, -4.81, 25.45], [-2.26, -6.32, 25.48], [-4.53, -6.27, 27.85], [-2.22, -1.49, 27.54], [-4.4, -3.19, 27.64], [-6.72, -9.59, 7.66], [-4.48, 1.5, 7.74], [-2.24, -0.1, 7.38], [-4.48, -0.02, 9.79], [-6.73, -7.94, 9.8], [-8.96, -9.49, 9.81], [-6.72, -9.51, 12.04], [-4.48, 1.58, 12.04], [-2.24, 0.0, 12.04], [-4.48, 0.0, 14.28], [-6.72, -7.92, 14.28], [-4.48, 3.17, 14.28], [-6.72, -9.51, 16.52], [-4.48, 1.58, 16.52], [-2.24, 0.0, 16.52], [-4.48, 0.0, 18.76], [-6.72, -7.92, 18.76], [-4.48, 3.17, 18.76], [-6.72, -9.51, 21.0], [-4.48, 1.58, 21.0], [-2.24, 0.0, 21.0], [-4.48, -0.01, 23.25], [-6.72, -7.92, 23.24], [-4.49, 3.16, 23.25], [-6.7, -9.52, 25.47], [-4.49, 1.56, 25.49], [-2.24, 0.06, 25.45], [-4.43, 0.03, 27.9], [-6.72, -7.94, 27.64], [-9.01, -9.42, 27.6], [-11.2, -3.25, 7.66], [-4.48, -11.18, 7.74], [-11.2, -6.44, 7.38], [-8.96, 6.32, 9.79], [-11.21, -1.6, 9.8], [-4.48, -9.49, 9.81], [-11.2, -3.17, 12.04], [-4.48, -11.09, 12.04], [-11.2, -6.34, 12.04], [0.0, 0.0, 14.28], [-11.2, -1.58, 14.28], [-4.48, -9.51, 14.28], [-11.2, -3.17, 16.52], [-4.48, -11.09, 16.52], [-11.2, -6.34, 16.52], [0.0, 0.0, 18.76], [-11.2, -1.58, 18.76], [-4.48, -9.51, 18.76], [-11.2, -3.17, 21.0], [-4.48, -11.09, 21.0], [-11.2, -6.34, 21.0], [-8.96, 6.32, 23.23], [-11.2, -1.59, 23.23], [-4.48, -9.51, 23.23], [-11.18, -3.14, 25.5], [-4.46, -11.12, 25.42], [-11.22, -6.3, 25.48], [-4.47, -12.58, 27.84], [-11.2, -1.49, 27.65], [-4.44, -9.49, 27.58], [-6.8, -3.24, 40.69], [-4.68, -3.42, 38.94], [-5.55, -1.46, 37.2], [-6.71, -3.22, 34.0], [-4.63, -3.4, 32.18], [-5.68, -1.46, 30.42], [-6.43, 0.46, 40.69], [-4.31, 0.28, 38.94], [-5.17, 2.23, 37.2], [-6.35, 0.49, 33.94], [-4.32, 0.27, 32.1], [-5.16, 2.24, 30.48], [-6.06, 4.15, 40.69], [-8.41, -8.7, 38.94], [-9.28, -6.75, 37.2], [-6.01, 4.16, 33.97], [-8.38, -8.7, 32.23], [-9.27, -6.68, 30.58], [-10.16, -4.83, 40.69], [-8.04, -5.0, 38.94], [-8.91, -3.05, 37.2], [-10.15, -4.8, 34.02], [-7.98, -4.98, 32.35], [-8.87, -3.06, 30.75], [-9.79, -1.13, 40.69], [-7.67, -1.3, 38.94], [-8.53, 0.65, 37.2], [-9.82, -1.11, 34.0], [-7.67, -1.28, 32.36], [-8.5, 0.66, 30.56], [-9.42, 2.57, 40.69], [-7.29, 2.39, 38.94], [-8.16, 4.35, 37.2], [-9.38, 2.61, 33.93], [-7.25, 2.45, 32.22], [-8.02, 4.42, 30.49], [-0.08, -0.07, 40.69], [-11.4, -6.59, 38.94], [-12.27, -4.63, 37.2], [-0.14, -0.02, 33.86], [-11.37, -6.53, 32.35], [-12.18, -4.66, 30.42], [-4.19, -9.05, 40.69], [-11.03, -2.89, 38.94], [-2.93, -7.27, 37.2], [-4.23, -9.07, 33.85], [-11.06, -2.88, 32.24], [-2.8, -7.27, 30.37], [-3.81, -5.35, 40.69], [-10.66, 0.81, 38.94], [-2.56, -3.58, 37.2], [-3.81, -5.35, 33.92], [-10.63, 0.85, 32.27], [-2.52, -3.62, 30.51], [-3.44, -1.66, 40.69], [-1.32, -1.83, 38.94], [-2.18, 0.12, 37.2], [-3.4, -1.62, 33.84], [-1.27, -1.84, 32.13], [-2.16, 0.04, 30.15], [-3.07, 2.04, 40.69], [-5.43, -10.81, 38.94], [-6.29, -8.86, 37.2], [-3.01, 2.0, 33.81], [-5.4, -10.77, 32.03], [-6.34, -8.72, 30.39], [-7.18, -6.94, 40.69], [-5.05, -7.11, 38.94], [-5.92, -5.16, 37.2], [-7.1, -6.98, 33.96], [-5.02, -7.07, 32.16], [-5.93, -5.12, 30.44]], "largest_force_eV_per_A": 0.019}, "notes_on_the_results": {"warnings": ["Alone, the slab of ScPtSb has states deep in its gap, as a face that isn't fully reconstructed does. Its bare levels, the dipole and the work may therefore be far from a real surface's, and so may the line-up where the crystals hardly bond.", "The Fermi level has reached r²SCAN's own valence band, whose carriers hold it back, so the barriers are less sure. The edges are read just behind the relaxed atoms.", "A negative barrier's size isn't reliable, since the edges were corrected after the charge had settled, and the k-mesh misses the band's extremum. It means that there is little or no barrier, and that the other is about the gap."]}, "run_times": ["structure search with the learned potential PET-MAD and D3 (222 atoms): 145 s on 16 vCPUs (Intel Xeon).", "r²SCAN+rVV10 potentials and edges of a bulk crystal in our DFT code (3 atoms): 5 s on 16 vCPUs (AMD EPYC).", "HSE06 band edges of a bulk crystal in our DFT code (3 atoms): 10 s on 16 vCPUs (AMD EPYC).", "r²SCAN+rVV10 relaxation of a slab in our DFT code, 3 runs (72 to 222 atoms): 70 to 954 s each on 16 vCPUs (AMD EPYC).", "r²SCAN+rVV10 single point of a slab in our DFT code, 2 runs (150 to 222 atoms): 340 to 566 s each on 60 vCPUs (AMD EPYC).", "r²SCAN+rVV10 single point of a slab in our DFT code (72 atoms): 146 s on 16 vCPUs (Intel Xeon)."]}